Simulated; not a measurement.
{"material": "P6₃/mmc Ti₃Al(10-10) on F-43m InAs(110)", "family": "metals on semiconductors and insulators", "design": {"substrate": "InAs", "film": "Ti3Al", "fit": 1}, "method": "One abrupt interface between two stoichiometric slabs in vacuum, at 0 K, with the film strained to the substrate. Indices are on the axes of each space group's standard setting. Each crystal was relaxed beforehand in r²SCAN+rVV10 in VASP. The learned potential PET-MAD ranked its faces and endings, and with D3 chose the arrangement, and but for magnetic metals and some other magnets set the film's thinning and inner displacements and each slab's far face, which DFT holds as they are. r²SCAN+rVV10 in our DFT code (PAW, 480 eV, dipole correction) relaxed up to 6 Å on each side of the interface, and the same atoms of each slab alone, for up to three pairs of endings. The values are those of the pair with the highest work of separation less the cost of its two cuts, which is the potential's less what the bare slabs gain in DFT. Band edges are those of the unstrained bulk crystals in HSE06, plus any spin–orbit shift from r²SCAN in VASP, lined up by the atoms' potentials in each slab's middle, and followed to the interface along any field there.", "check_against_measurements": {"summary": "The barriers were compared with published measurements on 249 pairs, whatever face was measured and with a pair's two barriers related by its measured gap, and were 0.45 eV off for electrons and 0.53 for holes (root mean square), with the largest misses on wide gaps. Their differences between two substrates under one metal beat predicting none, though for electrons only narrowly without the gaps of over 5 eV, but those between two metals on one substrate didn't: they were 0.44 eV off against 0.38, though 70% of those measured at 0.2 eV or more had the right sign. The works were compared with those of 62 pairs, mostly from liquid drops on ceramics or glass and then raised by 28% (the median by which the solid metals' calculated surface energies exceed their liquids' measured surface tensions), and were 0.76 J/m² too high on average, most of all on nitrides, SiC and diamond, and their differences were worse than predicting none (1.04 against 0.54 J/m²). The dipole is unchecked. Where two metals' barriers were calculated to differ by 0.65 eV or more, the measured difference was typically a third of that, so a ranking of metals is the calculation's, and may not hold in real contacts. The 25 electron barriers that were calculated at 0.6 eV or less, with 1.5 eV or more for holes, were 0.5 eV too low on average. About a fifth of the library was added after this comparison: most of its magnets, ordered alloys and semimetals, every crystal of over 24 atoms, and those with Pr, Nd or a noble gas. Eleven electron barriers with those metals, seven of them Cr's, were then 0.77 eV off, or 0.43 without Cr on BN, which was 2.2 eV too low. Three more were stopped unfinished.", "properties": {"electron barrier": {"bar": "missed, with an error in a change of substrate of 0.63 eV, against a bar of 0.40 and 1.31 for predicting no change", "least_change_taken_as_resolved": "0.65 eV"}, "hole barrier": {"bar": "missed, with an error in a change of substrate of 0.80 eV, against a bar of 0.40 and 1.71 for predicting no change", "least_change_taken_as_resolved": "0.8 eV"}}, "failed": {"a barrier's change between two metals on one substrate": "an error of 0.44 eV, against a bar of 0.40 and 0.38 for predicting no change", "work of separation": "an error in a change of 1.04 J/m², against a bar of 0.45 and 0.54 for predicting no change"}}, "known_limit": "Against measurements of liquid metals on crystals with a gap, this method's works of separation did worse than predicting no change. They are those of ideal, clean faces, and can be many times the measured ones, above all on diamond, SiC and nitrides. Our DFT code often warns that a k-mesh, which is shifted off Γ, lacks the crystal's symmetry. For 107 bulk crystals with that warning, the HSE06 gaps were within 0.1 eV of VASP's. Its effect on the slabs is untested.", "warnings": ["Nothing tests how far the two crystals would react in time, or whether this interface could be grown. Other faces, endings or oxygen contents can give very different values."], "caution": "Some of these results are doubtful; see the notes after them.", "substrate": {"formula": "InAs", "space_group": "F-43m", "lattice_lengths_A": [6.088, 6.088, 6.088], "face": "(110)", "cells_in_the_ending": 1, "outer_planes_before_relaxing": "InAs, InAs at 2.2 Å", "on_the_relaxed_bare_face": "each element's outermost atom lies at a depth of 0.0 Å for As and 0.7 Å for In", "hse06_gap_eV": 0.29, "r2scan_rvv10_gap_without_spin_orbit_coupling_eV": 0.12, "spin_orbit_coupling_included": true, "bare_ionisation_energy_eV": 5.13, "bare_electron_affinity_eV": 4.84}, "film": {"formula": "Ti3Al", "space_group": "P6_3/mmc", "lattice_lengths_A": [5.74, 5.74, 4.624], "face": "(10-10)", "cells_in_the_ending": 1, "outer_planes_before_relaxing": "TiAl, Ti₂ at 0.8 Å, Ti₂ at 2.5 Å", "on_the_relaxed_bare_face": "each element's outermost atom lies at a depth of 0.0 Å for Ti and 0.1 Å for Al", "note": "The lattice lengths are the unstrained crystal's, and the bare levels the strained film's.", "bare_work_function_eV": 4.18}, "fit": "4 cells of Ti₃Al(10-10) on 4 of InAs(110), with [1-213] along [1-1-2], in 104.8 Å² and 184 atoms; the film is strained by +2.4% and −3.6% in the plane and +1.1% along its normal", "values": {"electron_barrier_eV": -0.39, "hole_barrier_eV": 0.68, "work_of_separation_J_per_m2": 2.2, "shortest_distance_across_A": 2.42, "interface_dipole_eV": -0.27}, "standard_errors": {"electron_barrier_eV": 0.39, "hole_barrier_eV": 0.39, "interface_dipole_eV": 0.39}, "definitions": {"electron_barrier_eV": "The substrate's conduction edge less the Fermi level.", "hole_barrier_eV": "The Fermi level less the substrate's valence edge.", "work_of_separation_J_per_m2": "The energy to part the interface into two relaxed slabs, with the film still strained.", "shortest_distance_across_A": "The shortest distance between an atom of the substrate and one of the film.", "interface_dipole_eV": "How far joining raises the film's levels against the substrate's, from where a common vacuum level puts them.", "standard_errors": "Rough allowances for tied endings, a field in a slab, charge in r²SCAN's bands or a semimetal's gap on the k-mesh. They aren't statistical, and leave out the method's own error."}, "search": ["the learned potential PET-MAD, with D3's dispersion, relaxed 32 placings of 2 pairs of endings, and has a work of separation of 2.34 J/m² for this one", "InAs ends, before relaxing and in one cell of its face, in InAs, InAs at 2.2 Å", "Ti₃Al ends, before relaxing and in one cell of its face, in TiAl, Ti₂ at 0.8 Å, Ti₂ at 2.5 Å"], "other_endings": ["in the same DFT with Ti₃Al ending in Ti₂, TiAl at 0.8 Å, TiAl at 2.5 Å, which ranks 0.08 J/m² behind: electron barrier −0.40 eV, hole barrier 0.69 eV, dipole −0.93 eV and work of separation 2.24 J/m², with a bare work function of 3.50 eV for Ti₃Al and Ti–As nearest across (its joined cell's furthest atom, of In, moved 1.64 Å; less sure, for charge in r²SCAN's own bands, a negative barrier, a rearranged joined cell and the start of a reaction or of mixing)"], "bonding": "shortest distance across 2.42 Å (Al–As, the film's atom first); contacts within 1.17 times their covalent radii and 0.7 Å of both atoms' shortest: Al–As 1.9 per nm² at 2.42–2.54 Å, Ti–As 12.4 per nm² at 2.51–3.03 Å, Ti–In 10.5 per nm² at 2.64–3.14 Å, Al–In 2.9 per nm² at 2.68–3.01 Å", "structure": {"cell_A": [[4.305, 6.088, 0.0], [-12.914, 6.088, 0.0], [0.0, 0.0, 50.4]], "symbols": "In As In As In As In As In As In As In As In As In As In As In As In As In As In As In As In As In As In As In As In As In As In As In As In As In As In As In As In As In As In As In As In As In As In As In As In As In As In As In As In As In As In As In As In As Ti Al Ti Ti Ti Ti Al Ti Ti Al Ti Ti Ti Ti Al Ti Ti Al Ti Ti Ti Ti Al Ti Ti Al Ti Ti Ti Ti Al Ti Ti Al Ti Ti Ti Ti Al Ti Ti Al Ti Ti Ti Ti Al Ti Ti Al Ti Ti Ti Ti Al Ti Ti Al Ti Ti Ti Ti Al Ti Ti Al Ti Ti Ti Ti Al Ti Ti Al Ti Ti Ti Ti Al Ti Ti Al Ti Ti Ti Ti Al Ti Ti Al Ti Ti Ti Ti Al Ti", "substrate_atoms": 88, "positions_from_the_learned_potential_A": [[-8.61, 6.52, 7.47], [-6.45, 7.81, 6.73], [-6.45, 9.12, 9.04], [-8.6, 10.64, 9.17], [-8.61, 6.11, 11.32], [-6.45, 7.64, 11.26], [-6.46, 9.13, 13.44], [-8.61, 10.65, 13.44], [-8.61, 6.09, 15.59], [-6.46, 7.61, 15.59], [-6.46, 9.13, 17.74], [-8.61, 4.57, 17.74], [-8.61, 6.09, 19.89], [-6.46, 7.61, 19.89], [-6.46, 9.13, 22.05], [-8.61, 10.65, 22.05], [-8.61, 6.12, 24.1], [-6.44, 7.54, 24.13], [-6.23, 8.76, 26.41], [-8.51, 10.32, 26.33], [-9.57, 5.59, 28.38], [-7.33, 7.1, 28.95], [-4.3, 6.52, 7.47], [-2.15, 7.81, 6.73], [-2.14, 9.12, 9.04], [-8.6, 4.55, 9.17], [-4.3, 6.11, 11.32], [-2.15, 7.64, 11.26], [-2.15, 9.13, 13.44], [-8.61, 4.57, 13.44], [-4.3, 6.09, 15.59], [-2.15, 7.61, 15.59], [-6.46, 3.04, 17.74], [-4.3, 4.57, 17.74], [-4.3, 6.09, 19.89], [-2.15, 7.61, 19.89], [-2.15, 9.13, 22.05], [-8.61, 4.57, 22.05], [-4.25, 6.09, 24.19], [-2.13, 7.72, 24.29], [-6.29, 3.4, 26.28], [-8.67, 4.57, 26.19], [-4.53, 7.54, 28.46], [-1.83, 8.54, 28.86], [0.0, 0.43, 7.47], [-10.76, 7.81, 6.73], [-10.75, 9.12, 9.04], [0.01, 4.55, 9.17], [0.0, 0.02, 11.32], [-10.76, 7.64, 11.26], [2.15, 3.04, 13.44], [0.0, 4.57, 13.44], [-8.61, 12.18, 15.59], [-10.76, 7.61, 15.59], [2.15, 3.04, 17.74], [-8.61, 10.65, 17.74], [0.0, 0.0, 19.89], [-10.76, 7.61, 19.89], [2.15, 3.04, 22.05], [0.0, 4.57, 22.05], [-8.68, 12.05, 24.27], [-10.83, 7.44, 24.05], [-10.75, 8.97, 26.1], [0.04, 4.45, 26.16], [-9.12, 11.44, 28.61], [-11.43, 7.47, 28.26], [0.0, 6.52, 7.47], [-2.15, 1.72, 6.73], [-2.14, 3.03, 9.04], [-4.3, 4.55, 9.17], [0.0, 6.11, 11.32], [-2.15, 1.55, 11.26], [-2.15, 3.04, 13.44], [-4.3, 4.57, 13.44], [-0.0, 6.09, 15.59], [-2.15, 1.52, 15.59], [-2.15, 3.04, 17.74], [-0.0, 4.57, 17.74], [0.0, 6.09, 19.89], [-2.15, 1.52, 19.89], [-2.15, 3.04, 22.05], [-4.3, 4.57, 22.05], [-0.01, 6.18, 24.14], [-2.14, 1.54, 24.3], [-2.34, 3.26, 26.29], [-4.26, 5.03, 26.58], [0.38, 4.6, 28.71], [-2.58, 2.71, 28.94], [-0.8, 3.95, 43.67], [-3.49, 3.19, 43.57], [-1.61, 1.25, 42.73], [0.01, 6.65, 42.74], [-4.86, 2.83, 41.14], [-2.14, 3.54, 41.13], [1.34, 6.99, 40.27], [-1.34, 6.23, 40.2], [-3.5, 3.19, 38.69], [-0.81, 3.95, 38.62], [-0.01, 6.59, 37.76], [-1.6, 1.31, 37.76], [-2.14, 3.59, 36.11], [-4.86, 2.78, 36.11], [-1.34, 6.23, 35.26], [1.35, 6.99, 35.18], [-0.79, 3.95, 33.75], [-3.5, 3.19, 33.58], [-1.61, 1.29, 32.75], [-0.03, 6.67, 32.7], [-4.64, 2.87, 30.96], [-2.01, 3.68, 31.17], [1.44, 6.82, 30.33], [-1.34, 6.4, 30.17], [-7.26, 6.99, 43.67], [-9.95, 6.23, 43.57], [-8.07, 4.3, 42.73], [-6.44, 9.7, 42.74], [-11.32, 5.87, 41.14], [-8.59, 6.59, 41.13], [-5.11, 10.04, 40.27], [-7.8, 9.28, 40.2], [-9.96, 6.23, 38.69], [-7.26, 6.99, 38.62], [-6.47, 9.63, 37.76], [-8.06, 4.35, 37.76], [-8.6, 6.63, 36.11], [-11.31, 5.83, 36.11], [-7.8, 9.28, 35.26], [-5.11, 10.04, 35.18], [-7.27, 6.99, 33.7], [-9.96, 6.23, 33.59], [-8.04, 4.31, 32.75], [-6.49, 9.72, 32.69], [-11.24, 5.95, 30.88], [-8.58, 6.56, 31.2], [-5.06, 9.94, 30.41], [-7.75, 9.3, 30.16], [-1.88, 8.51, 43.67], [-4.57, 7.76, 43.57], [-2.68, 5.82, 42.73], [-5.37, 5.13, 42.74], [-5.94, 7.39, 41.14], [-3.21, 8.11, 41.13], [-4.04, 5.47, 40.27], [-6.72, 4.71, 40.2], [-4.57, 7.75, 38.69], [-1.88, 8.51, 38.62], [-5.39, 5.07, 37.76], [-2.68, 5.87, 37.76], [-3.22, 8.16, 36.11], [-5.93, 7.35, 36.11], [-6.72, 4.71, 35.26], [-4.03, 5.47, 35.18], [-1.88, 8.5, 33.67], [-4.58, 7.76, 33.6], [-2.71, 5.84, 32.76], [-5.42, 5.08, 32.67], [-5.91, 7.38, 31.18], [-3.17, 8.13, 31.14], [-4.0, 5.49, 30.35], [-6.67, 4.76, 29.9], [-8.34, 11.56, 43.67], [1.89, 4.71, 43.57], [-9.14, 8.86, 42.73], [1.09, 2.09, 42.74], [0.52, 4.35, 41.14], [3.24, 5.07, 41.13], [-10.49, 8.51, 40.27], [-0.27, 1.67, 40.2], [1.88, 4.71, 38.69], [-8.34, 11.56, 38.62], [1.06, 2.02, 37.76], [-9.13, 8.92, 37.76], [3.24, 5.11, 36.11], [0.52, 4.3, 36.11], [-0.27, 1.67, 35.26], [-10.49, 8.51, 35.18], [-8.34, 11.55, 33.72], [1.9, 4.72, 33.66], [-9.17, 8.85, 32.7], [1.05, 2.01, 32.67], [0.57, 4.39, 31.34], [3.4, 5.13, 31.28], [-10.49, 8.72, 30.27], [-0.29, 1.86, 30.01]], "relaxed_positions_A": [[-8.61, 6.52, 7.47], [-6.45, 7.81, 6.73], [-6.45, 9.12, 9.04], [-8.6, 10.64, 9.17], [-8.61, 6.11, 11.32], [-6.45, 7.64, 11.26], [-6.46, 9.13, 13.44], [-8.61, 10.65, 13.44], [-8.61, 6.09, 15.59], [-6.46, 7.61, 15.59], [-6.46, 9.13, 17.74], [-8.61, 4.57, 17.74], [-8.61, 6.09, 19.89], [-6.46, 7.61, 19.89], [-6.46, 9.13, 22.05], [-8.61, 10.65, 22.05], [-8.61, 6.13, 24.11], [-6.44, 7.57, 24.11], [-6.19, 8.75, 26.42], [-8.51, 10.33, 26.34], [-9.65, 5.53, 28.41], [-7.38, 7.06, 28.99], [-4.3, 6.52, 7.47], [-2.15, 7.81, 6.73], [-2.14, 9.12, 9.04], [-8.6, 4.55, 9.17], [-4.3, 6.11, 11.32], [-2.15, 7.64, 11.26], [-2.15, 9.13, 13.44], [-8.61, 4.57, 13.44], [-4.3, 6.09, 15.59], [-2.15, 7.61, 15.59], [-6.46, 3.04, 17.74], [-4.3, 4.57, 17.74], [-4.3, 6.09, 19.89], [-2.15, 7.61, 19.89], [-2.15, 9.13, 22.05], [-8.61, 4.57, 22.05], [-4.25, 6.11, 24.19], [-2.14, 7.74, 24.29], [-6.3, 3.42, 26.32], [-8.68, 4.59, 26.18], [-4.59, 7.55, 28.49], [-1.82, 8.57, 28.86], [0.0, 0.43, 7.47], [-10.76, 7.81, 6.73], [-10.75, 9.12, 9.04], [0.01, 4.55, 9.17], [0.0, 0.02, 11.32], [-10.76, 7.64, 11.26], [2.15, 3.04, 13.44], [0.0, 4.57, 13.44], [-8.61, 12.18, 15.59], [-10.76, 7.61, 15.59], [2.15, 3.04, 17.74], [-8.61, 10.65, 17.74], [0.0, 0.0, 19.89], [-10.76, 7.61, 19.89], [2.15, 3.04, 22.05], [0.0, 4.57, 22.05], [-8.68, 12.04, 24.29], [-10.84, 7.45, 24.05], [-10.75, 8.97, 26.11], [0.03, 4.45, 26.19], [-9.09, 11.49, 28.62], [-11.43, 7.51, 28.29], [0.0, 6.52, 7.47], [-2.15, 1.72, 6.73], [-2.14, 3.03, 9.04], [-4.3, 4.55, 9.17], [0.0, 6.11, 11.32], [-2.15, 1.55, 11.26], [-2.15, 3.04, 13.44], [-4.3, 4.57, 13.44], [0.0, 6.09, 15.59], [-2.15, 1.52, 15.59], [-2.15, 3.04, 17.74], [0.0, 4.57, 17.74], [0.0, 6.09, 19.89], [-2.15, 1.52, 19.89], [-2.15, 3.04, 22.05], [-4.3, 4.57, 22.05], [-0.02, 6.18, 24.16], [-2.15, 1.54, 24.27], [-2.35, 3.26, 26.28], [-4.26, 5.05, 26.56], [0.33, 4.52, 28.75], [-2.58, 2.62, 28.9], [-0.79, 3.93, 43.7], [-3.48, 3.18, 43.6], [-1.59, 1.24, 42.77], [0.03, 6.64, 42.77], [-4.85, 2.81, 41.18], [-2.12, 3.53, 41.17], [1.36, 6.98, 40.3], [-1.33, 6.22, 40.23], [-3.48, 3.17, 38.72], [-0.79, 3.93, 38.65], [0.0, 6.57, 37.8], [-1.59, 1.29, 37.8], [-2.13, 3.58, 36.15], [-4.84, 2.77, 36.14], [-1.33, 6.22, 35.29], [1.36, 6.98, 35.22], [-0.77, 3.94, 33.77], [-3.48, 3.19, 33.6], [-1.6, 1.27, 32.78], [-0.01, 6.65, 32.79], [-4.65, 2.84, 30.98], [-2.03, 3.63, 31.12], [1.47, 6.79, 30.36], [-1.33, 6.43, 30.22], [-7.25, 6.98, 43.7], [-9.94, 6.22, 43.6], [-8.05, 4.28, 42.77], [-6.43, 9.68, 42.77], [-11.3, 5.86, 41.18], [-8.58, 6.57, 41.17], [-5.1, 10.02, 40.3], [-7.79, 9.26, 40.23], [-9.94, 6.22, 38.72], [-7.25, 6.98, 38.65], [-6.45, 9.62, 37.8], [-8.04, 4.34, 37.8], [-8.59, 6.62, 36.15], [-11.3, 5.81, 36.14], [-7.78, 9.26, 35.29], [-5.09, 10.02, 35.22], [-7.26, 6.97, 33.74], [-9.95, 6.21, 33.62], [-8.02, 4.29, 32.77], [-6.48, 9.71, 32.74], [-11.31, 5.91, 30.87], [-8.65, 6.5, 31.22], [-5.09, 9.9, 30.45], [-7.74, 9.27, 30.14], [-1.86, 8.5, 43.7], [-4.55, 7.74, 43.6], [-2.67, 5.8, 42.77], [-5.35, 5.12, 42.77], [-5.92, 7.38, 41.18], [-3.2, 8.1, 41.17], [-4.02, 5.46, 40.3], [-6.71, 4.7, 40.23], [-4.56, 7.74, 38.72], [-1.87, 8.5, 38.65], [-5.38, 5.05, 37.8], [-2.66, 5.86, 37.8], [-3.2, 8.14, 36.15], [-5.92, 7.33, 36.14], [-6.71, 4.7, 35.29], [-4.02, 5.46, 35.22], [-1.86, 8.49, 33.69], [-4.57, 7.74, 33.62], [-2.68, 5.83, 32.78], [-5.4, 5.07, 32.7], [-5.95, 7.35, 31.2], [-3.17, 8.09, 31.12], [-4.0, 5.49, 30.38], [-6.74, 4.76, 29.92], [-8.32, 11.54, 43.7], [1.9, 4.7, 43.6], [-9.13, 8.85, 42.77], [1.11, 2.07, 42.77], [0.53, 4.34, 41.18], [3.26, 5.05, 41.17], [-10.48, 8.5, 40.3], [-0.25, 1.65, 40.23], [1.9, 4.69, 38.72], [-8.33, 11.54, 38.65], [1.08, 2.01, 37.8], [-9.12, 8.9, 37.8], [3.25, 5.1, 36.15], [0.54, 4.29, 36.14], [-0.25, 1.65, 35.29], [-10.48, 8.5, 35.22], [-8.34, 11.54, 33.76], [1.92, 4.7, 33.69], [-9.12, 8.85, 32.75], [1.09, 2.01, 32.74], [0.56, 4.42, 31.38], [3.39, 5.07, 31.3], [-10.5, 8.68, 30.35], [-0.29, 1.83, 30.12]], "largest_force_eV_per_A": 0.062}, "notes_on_the_results": {"warnings": ["r²SCAN all but closes InAs's gap, so its edges are less sure.", "The Fermi level has reached r²SCAN's own conduction band, whose carriers hold it back, so the barriers are less sure. The edges are read just behind the relaxed atoms.", "A negative barrier's size isn't reliable, since the edges were corrected after the charge had settled, and the k-mesh misses the band's extremum. It means that there is little or no barrier, and that the other is about the gap.", "The joined cell has rearranged, moving an atom of In in InAs by 1.6 Å, and another search could end elsewhere.", "The crystals have begun to react or mix, and the values include that. These atoms have lost at least half of their shortest bonds to their own crystal, and are bonded to the other: 1 As of InAs (from In to Al)."]}, "run_times": ["structure search with the learned potential PET-MAD and D3 (184 atoms): 404 s on 16 vCPUs (AMD EPYC).", "r²SCAN+rVV10 potentials and edges of a bulk crystal in our DFT code (2 atoms): 4 s on 16 vCPUs (AMD EPYC).", "HSE06 band edges of a bulk crystal in our DFT code (2 atoms): 6 s on 16 vCPUs (AMD EPYC).", "r²SCAN+rVV10 relaxation of a slab in our DFT code, 5 runs (88 to 184 atoms): 91 to 1,530 s each on 16 vCPUs (Intel Xeon).", "r²SCAN+rVV10 single point of a slab in our DFT code, 5 runs (88 to 184 atoms): 51 to 497 s each on 16 vCPUs (Intel Xeon)."]}